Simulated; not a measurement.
{"formula": "Ca2MnPt7P3", "space_group": "I-4m2", "property": "orbital make-up of the electronic states", "method": {"name": "r²SCAN, with Löwdin's projections of the states", "program": "our DFT code", "known_error": "In our tests on 61 crystals, our DFT code and VASP agreed within 0.05 eV on a centre and 1 point on a share nine times in ten, but another choice of orbitals often changes a share by 10 to 60% of itself, and typically moves a centre by 0.1 eV, or by 0.3 for an early metal's d and 0.7 for a metal's p."}, "notes": ["Our DFT code projects the states on free atoms' orbitals, made orthogonal by Löwdin's method, and our own script averages over energy, so counts and shares are approximate.", "A shell's centre is the mean energy of the middle 80% of its filled states, over all its element's atoms, and its marks are the means around their 10% and 90% points. Its count includes its share of the bonds, so a formally empty shell has one too.", "Energies are from the Fermi level, and states are counted down to −12 eV, or −17 for P 3p. A shell may have gaps between its marks, so its centre is a mean and needn't be a level. Weight in a distant band can pull a mark far out, and the centre too.", "Densities of states are of both spins, and are converged to about 5%, except beside narrow peaks and in dips. Those at the Fermi level are averaged over about 0.1 eV, so beside a steep edge they take in its tail.", "The rest of the states lies in shells that aren't named, such as most elements' outer s, or in no orbital, as between the atoms. Most metals' empty p shells aren't projected on, so their neighbours' counts and shares take in part of that weight.", "The empty d shell of Ca is projected on for the shares, and not for the counts.", "The d shell of Ca is wide enough to take in part of the neighbours' states, so its weight at the Fermi level can be too high.", "These states are calculated without spin–orbit coupling, which would split Pt 5d.", "The remaining notes are on the crystal's structure and ground state.", "r²SCAN can give a metal moments that are too large, or that the real one lacks, and can choose the wrong order."], "caution": "The crystal's structure or ground state is in some doubt; see the notes after the results.", "structure": {"cell": {"a": 4.028, "c": 26.874}, "sites": [["Ca", "4e", 0, 0, 0.1656], ["Mn", "2a", 0, 0, 0], ["Pt", "2b", 0, 0, 0.5], ["Pt", "4e", 0, 0, 0.2929], ["Pt", "4f", 0, 0.5, 0.0729], ["Pt", "4f", 0, 0.5, 0.5742], ["P", "2c", 0, 0.5, 0.25], ["P", "4e", 0, 0, 0.3777]], "relaxed_in": "r²SCAN", "starting_structure": "a guess, made by putting other elements into another crystal's structure, and relaxing or resizing it with learned potentials"}, "values": {"filled_shells": {"Mn 3d": {"electrons_per_atom": 5.4, "centre_eV": -3.08, "lower_mark_eV": -5.1, "upper_mark_eV": -1.4}, "Pt 5d": {"electrons_per_atom": 9.0, "centre_eV": -3.81, "lower_mark_eV": -6.2, "upper_mark_eV": -1.6}, "P 3p": {"electrons_per_atom": 3.8, "centre_eV": -4.99, "lower_mark_eV": -7.5, "upper_mark_eV": -0.9}}, "states_at_the_fermi_level_per_eV_per_atom": 0.31, "mean_states_per_eV_per_atom_in_ranges_from_the_fermi_level": {"−1.5 to 0 eV": 0.48, "−0.3 to 0 eV": 0.28, "0 to 0.3 eV": 0.33, "0 to 1.5 eV": 0.32}, "shares_at_the_fermi_level_percent": {"Pt 5d": 50, "P 3p": 24, "Ca 3d": 7, "Mn 3d": 3, "the rest": 17}, "states_at_the_fermi_level_per_eV_per_atom_of_its_element": {"Ca 3d": 0.13, "Mn 3d": 0.11, "Pt 5d": 0.28, "P 3p": 0.32}}, "ground_state": {"method": "r²SCAN", "program": "our DFT code", "energy_above_hull_meV_per_atom": 0, "magnetic_order": "ferromagnetic", "kind_of_order_is_decided_in_this_method": false}, "notes_on_the_results": {"notes": ["Within 1.5 eV of the Fermi level the density of states, per eV and atom and averaged over about 0.1 eV, is highest (0.68) at the lower end of that range. Within 1.5 eV of the Fermi level it is lowest (0.26) at −0.10 eV.", "The remaining notes are on the crystal's structure and ground state.", "The magnetic order is undecided, since the lowest states are too close to rank with confidence."]}, "run_times": {"this_property": ["Our DFT code, r²SCAN single point with density of states, 2 runs (13 atoms, 9×9×9 k-mesh, 17×17×17 k-mesh for the density of states, spin-polarised): 3.8 to 4.1 min each on 16 vCPUs (AMD EPYC).", "Of these, the runs added for the analysis of the shells (methods run: r²SCAN) used 61 vCPU-minutes.", "Of these, the runs added for the analysis of the Fermi level (methods run: r²SCAN) used 66 vCPU-minutes.", "A calculation may also rest on runs that weren't added for it."]}}